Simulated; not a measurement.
{"series": "Adsorption of SiMe4 on rutile TiO₂(110)", "what_changes": "how the surface is ended", "about": "These values are gathered from the members' own records, and the series may have further members that aren't given here. A pair of members is compared in the methods that have both. The methods disagree on it if two put it in opposite orders, each by more than any stated margin, and it's otherwise too close to tell if one is within that margin. Signs are counted likewise. A percentage is null where the mean size is within the margin. Agreement between methods doesn't show that they're right.", "quantities": [{"quantity": "adsorption energy, in eV", "methods_and_checks": ["Plane-wave PAW DFT, with one adsorbate in a periodic slab's cell. A learned potential proposed the poses, r²SCAN+rVV10 relaxed the best, and the other functionals took its lowest structure, which they relaxed again on metals and left as it was elsewhere, so another form may be lower in them. Each value is for the lowest structure found in which the adsorbate stays whole, counted from the clean slab and the free adsorbate, and is negative for binding. A member that reacted in every start, or in effect in its lowest structure, is missing. Reactions weren't searched for and no barrier was calculated, so a member with no remark on a lower product may be only metastable too. Members can also differ in their cell, as each one's coverage shows, and unlike surfaces in their slab's thickness and in how fully they're ended."], "members": [{"member": "bare rutile TiO₂(110)", "note": "0.9 per nm²; C partly bonded to the surface's Ti at 2.95 Å; its class is unchecked against measurements", "r²SCAN+rVV10": -0.81, "rev-vdW-DF2": -0.65, "RPBE-D3": -0.82, "HSE06-D3": -0.98, "ωB97M-V": -0.87}, {"member": "chlorinated rutile TiO₂(110), with 2.6 terminal Cl and 2.6 bridging Cl per nm²", "note": "0.9 per nm²; C partly bonded to the surface's Ti at 2.82 Å; the search also met a lower product of a reaction, at -1.21 eV in r²SCAN+rVV10; its class is unchecked against measurements", "r²SCAN+rVV10": -0.64, "rev-vdW-DF2": -0.53, "RPBE-D3": -0.67, "HSE06-D3": -0.81, "ωB97M-V": -0.71}, {"member": "fluorinated rutile TiO₂(110), with 5.2 terminal F and 5.2 bridging F per nm²", "note": "0.9 per nm²; no bond to the surface; counted from a metastable form of the clean slab; its class is unchecked against measurements", "r²SCAN+rVV10": -0.36, "rev-vdW-DF2": -0.28, "RPBE-D3": -0.38, "HSE06-D3": -0.46, "ωB97M-V": -0.38}], "agreement": {"margin": 0.05, "all methods": {"on_each_member's_sign": {"agree": 3, "disagree": 0}, "on_each_pair's_order": {"agree": 3, "disagree": 0}}, "rev-vdW-DF2 against r²SCAN+rVV10": {"on_each_member's_sign": {"agree": 3, "disagree": 0}, "on_each_pair's_order": {"agree": 3, "disagree": 0}, "mean_difference": 0.117, "mean_absolute_difference_as_percent_of_the_mean_size": 19.3, "mean_absolute_difference_in_changes_between_members_as_percent_of_their_mean_size": 17.8}, "RPBE-D3 against r²SCAN+rVV10": {"on_each_member's_sign": {"agree": 3, "disagree": 0}, "on_each_pair's_order": {"agree": 3, "disagree": 0}, "mean_difference": -0.02, "mean_absolute_difference_as_percent_of_the_mean_size": 3.3, "mean_absolute_difference_in_changes_between_members_as_percent_of_their_mean_size": 4.4}, "HSE06-D3 against r²SCAN+rVV10": {"on_each_member's_sign": {"agree": 3, "disagree": 0}, "on_each_pair's_order": {"agree": 3, "disagree": 0}, "mean_difference": -0.147, "mean_absolute_difference_as_percent_of_the_mean_size": 24.3, "mean_absolute_difference_in_changes_between_members_as_percent_of_their_mean_size": 15.6}, "ωB97M-V against r²SCAN+rVV10": {"on_each_member's_sign": {"agree": 3, "disagree": 0}, "on_each_pair's_order": {"agree": 3, "disagree": 0}, "mean_difference": -0.05, "mean_absolute_difference_as_percent_of_the_mean_size": 8.3, "mean_absolute_difference_in_changes_between_members_as_percent_of_their_mean_size": 11.1}}}]}